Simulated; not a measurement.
{"formula": "TlGaP4O12", "space_group": "C2/m", "property": "orbital make-up of the electronic states", "method": {"name": "r²SCAN, with Löwdin's projections of the states", "program": "our DFT code", "known_error": "In our tests on 61 crystals, our DFT code and VASP agreed within 0.05 eV on a centre and 1 point on a share nine times in ten, but another choice of orbitals often changes a share by 10 to 60% of itself, and typically moves a centre by 0.1 eV, or by 0.3 for an early metal's d and 0.7 for a metal's p."}, "notes": ["Our DFT code projects the states on free atoms' orbitals, made orthogonal by Löwdin's method, and our own script averages over energy, so counts and shares are approximate.", "A shell's centre is the mean energy of the middle 80% of its filled states, over all its element's atoms, and its marks are the means around their 10% and 90% points. Its count includes its share of the bonds, so a formally empty shell has one too.", "Energies are from the valence-band top, and states are counted down to −12 eV, or −17 for Tl 6s and Ga 4s. A shell may have gaps between its marks, so its centre is a mean and needn't be a level. Weight in a distant band can pull a mark far out, and the centre too.", "The shares of the highest filled and the lowest empty state are means over any states that are degenerate with them. Those within 0.3 eV can differ, since a flatter band nearby can outweigh that state.", "These states are calculated without spin–orbit coupling, which would split Tl 6p.", "The remaining notes are on the crystal's structure and ground state.", "The gap in r²SCAN is typically 20 to 30% too narrow, by our tests.", "With spin–orbit coupling a gap in r²SCAN is usually too narrow, so it needn't be nearer the real one than the gap without."], "caution": "Some of these results are doubtful; see the notes after them.", "values": {"filled_shells": {"Tl 6s": {"electrons_per_atom": 1.9, "centre_eV": -1.39, "lower_mark_eV": -4.3, "upper_mark_eV": 0.0}, "Tl 6p": {"electrons_per_atom": 0.4, "centre_eV": -3.09, "lower_mark_eV": -5.7, "upper_mark_eV": -0.8}, "Ga 4s": {"electrons_per_atom": 0.5, "centre_eV": -8.13, "lower_mark_eV": -9.5, "upper_mark_eV": -4.6}, "Ga 4p": {"electrons_per_atom": 0.8, "centre_eV": -5.9, "lower_mark_eV": -7.5, "upper_mark_eV": -3.0}, "P 3p": {"electrons_per_atom": 1.1, "centre_eV": -6.14, "lower_mark_eV": -10.2, "upper_mark_eV": -2.3}, "O 2p": {"electrons_per_atom": 4.9, "centre_eV": -3.45, "lower_mark_eV": -7.7, "upper_mark_eV": -1.0}}, "shares_within_0.3_eV_of_the_valence_band_top_percent": {"O 2p": 48, "Tl 6s": 46, "Tl 6p": 3, "P 3p": 2, "the rest": 2}, "shares_within_0.3_eV_of_the_conduction_band_bottom_percent": {"Tl 6p": 34, "Ga 4s": 16, "O 2p": 8, "P 3p": 3, "Ga 4p": 2, "the rest": 37}, "shares_of_the_highest_filled_state_percent": {"O 2p": 50, "Tl 6s": 44, "Tl 6p": 2, "P 3p": 1, "the rest": 2}, "shares_of_the_lowest_empty_state_percent": {"Tl 6p": 30, "Ga 4s": 17, "O 2p": 7, "P 3p": 3, "Ga 4p": 2, "the rest": 41}}, "structure": {"cell": {"a": 16.913, "b": 12.421, "c": 5.141, "beta": 101.56}, "sites": [["Tl", "4i", 0.0938, 0, 0.7442], ["Ga", "4e", 0.25, 0.25, 0], ["P", "8j", 0.0781, 0.2275, 0.1625], ["P", "8j", 0.1922, 0.3805, 0.4694], ["O", "4g", 0, 0.2886, 0], ["O", "4i", 0.3364, 0, 0.6096], ["O", "8j", 0.0557, 0.1284, 0.2868], ["O", "8j", 0.1094, 0.3188, 0.3813], ["O", "8j", 0.1374, 0.2196, 0.9803], ["O", "8j", 0.2194, 0.3745, 0.7634], ["O", "8j", 0.2477, 0.1541, 0.6927]], "relaxed_in": "r²SCAN", "starting_structure": "a guess, made by putting other elements into another crystal's structure, and relaxing or resizing it with learned potentials"}, "ground_state": {"method": "r²SCAN", "program": "our DFT code", "energy_above_hull_meV_per_atom": 0, "magnetic_order": "none"}, "notes_on_the_results": {"notes": ["What a shell has below the lowest energy that is counted, as in the 2s bands of N, O and F, is left out, so its count can be short. That limit may run through a band here, so the marks and centres of P 3p may depend on it.", "The rest of the states lies in shells that aren't named, such as most elements' outer s, or in no orbital, as between the atoms. At the lowest empty state it is so large that the named shells are a poor description."]}, "run_times": {"this_property": ["Our DFT code, r²SCAN single point with density of states (36 atoms, 45 k-points, 396-point k-mesh for the density of states): 1.8 min on 16 vCPUs (Intel Xeon)."]}}